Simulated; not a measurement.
{"series": "Paramagnetic pairs with an interstitial F in crystalline InGaZnO₄, with Ga and Zn ordered in rows, at the charge 0", "what_changes": "its partner (a small v is a vacancy)", "about": "These values are gathered from the members' own records, and the series may have further members that aren't given here. A pair of members is compared in the methods that have both. The methods disagree on it if two put it in opposite orders, each by more than any stated margin, and it's otherwise too close to tell if one is within that margin. Signs are counted likewise. A percentage is null where the mean size is within the margin. Agreement between methods doesn't show that they're right.", "quantities": [{"quantity": "the principal hyperfine coupling of ⁶⁹Ga, for the shell and along the axis where it's largest in HSE06, in MHz", "methods_and_checks": ["These are calculated by DFT in VASP, in HSE06, a dielectric-dependent PBE0, r²SCAN and PBEsol, all at HSE06's static structure, with no spin–orbit coupling. Even in the hybrids, a small isotropic part can be off by tens of per cent or more for that reason, as each record's tests on radicals show. Each cell has one k-point. For the same spin density a coupling goes as 1/S. Against measured couplings, HSE06's median error in size was 7% for nuclei other than transition-metal guests' own, which passed our check, and 39% for those, which missed it: d³ and d⁵ ions were too small, and the d⁷ and d⁸ ions of Co, Ni and Cu too large."], "members": [{"member": "Al_Ga, S = 1/2", "HSE06": -88.9, "DD-PBE0": -88.3, "r²SCAN": -84.0, "PBEsol": -70.3}, {"member": "Mg_Zn, S = 1/2", "note": "perhaps not the lowest state", "HSE06": -81.9, "DD-PBE0": -81.4, "r²SCAN": -78.0, "PBEsol": -62.3}], "agreement": {"margin": 1.0, "all methods": {"on_each_member's_sign": {"agree": 2, "disagree": 0}, "on_each_pair's_order": {"agree": 1, "disagree": 0}}, "DD-PBE0 against HSE06": {"on_each_member's_sign": {"agree": 2, "disagree": 0}, "on_each_pair's_order": {"agree": 1, "disagree": 0}, "mean_difference": 0.55, "mean_absolute_difference_as_percent_of_the_mean_size": 0.6, "mean_absolute_difference_in_changes_between_members_as_percent_of_their_mean_size": 1.4}, "r²SCAN against HSE06": {"on_each_member's_sign": {"agree": 2, "disagree": 0}, "on_each_pair's_order": {"agree": 1, "disagree": 0}, "mean_difference": 4.4, "mean_absolute_difference_as_percent_of_the_mean_size": 5.2, "mean_absolute_difference_in_changes_between_members_as_percent_of_their_mean_size": 14.3}, "PBEsol against HSE06": {"on_each_member's_sign": {"agree": 2, "disagree": 0}, "on_each_pair's_order": {"agree": 1, "disagree": 0}, "mean_difference": 19.1, "mean_absolute_difference_as_percent_of_the_mean_size": 22.4, "mean_absolute_difference_in_changes_between_members_as_percent_of_their_mean_size": 14.3}}}, {"quantity": "the principal hyperfine coupling of ¹¹⁵In, for the shell and along the axis where it's largest in HSE06, in MHz", "methods_and_checks": ["These are calculated by DFT in VASP, in HSE06, a dielectric-dependent PBE0, r²SCAN and PBEsol, all at HSE06's static structure, with no spin–orbit coupling. Even in the hybrids, a small isotropic part can be off by tens of per cent or more for that reason, as each record's tests on radicals show. Each cell has one k-point. For the same spin density a coupling goes as 1/S. Against measured couplings, HSE06's median error in size was 7% for nuclei other than transition-metal guests' own, which passed our check, and 39% for those, which missed it: d³ and d⁵ ions were too small, and the d⁷ and d⁸ ions of Co, Ni and Cu too large."], "members": [{"member": "Al_Ga, S = 1/2", "HSE06": -6.47, "DD-PBE0": -6.34, "r²SCAN": -8.22, "PBEsol": -7.86}, {"member": "Mg_Zn, S = 1/2", "note": "perhaps not the lowest state", "HSE06": -6.85, "DD-PBE0": -6.74, "r²SCAN": -7.83, "PBEsol": -7.35}], "agreement": {"margin": 1.0, "all methods": {"on_each_member's_sign": {"agree": 2, "disagree": 0}, "on_each_pair's_order": {"agree": 0, "disagree": 0, "too_close_to_tell": 1}}, "DD-PBE0 against HSE06": {"on_each_member's_sign": {"agree": 2, "disagree": 0}, "on_each_pair's_order": {"agree": 0, "disagree": 0, "too_close_to_tell": 1}, "mean_difference": 0.12, "mean_absolute_difference_as_percent_of_the_mean_size": 1.8, "mean_absolute_difference_in_changes_between_members_as_percent_of_their_mean_size": null}, "r²SCAN against HSE06": {"on_each_member's_sign": {"agree": 2, "disagree": 0}, "on_each_pair's_order": {"agree": 0, "disagree": 0, "too_close_to_tell": 1}, "mean_difference": -1.37, "mean_absolute_difference_as_percent_of_the_mean_size": 20.5, "mean_absolute_difference_in_changes_between_members_as_percent_of_their_mean_size": null}, "PBEsol against HSE06": {"on_each_member's_sign": {"agree": 2, "disagree": 0}, "on_each_pair's_order": {"agree": 0, "disagree": 0, "too_close_to_tell": 1}, "mean_difference": -0.945, "mean_absolute_difference_as_percent_of_the_mean_size": 14.2, "mean_absolute_difference_in_changes_between_members_as_percent_of_their_mean_size": null}}}, {"quantity": "the principal hyperfine coupling of ¹⁷O, for the shell and along the axis where it's largest in HSE06, in MHz", "methods_and_checks": ["These are calculated by DFT in VASP, in HSE06, a dielectric-dependent PBE0, r²SCAN and PBEsol, all at HSE06's static structure, with no spin–orbit coupling. Even in the hybrids, a small isotropic part can be off by tens of per cent or more for that reason, as each record's tests on radicals show. Each cell has one k-point. For the same spin density a coupling goes as 1/S. Against measured couplings, HSE06's median error in size was 7% for nuclei other than transition-metal guests' own, which passed our check, and 39% for those, which missed it: d³ and d⁵ ions were too small, and the d⁷ and d⁸ ions of Co, Ni and Cu too large."], "members": [{"member": "Al_Ga, S = 1/2", "HSE06": -268.0, "DD-PBE0": -267.0, "r²SCAN": -282.0, "PBEsol": -192.0}, {"member": "Mg_Zn, S = 1/2", "note": "perhaps not the lowest state", "HSE06": -247.0, "DD-PBE0": -246.0, "r²SCAN": -265.0, "PBEsol": -188.0}], "agreement": {"margin": 1.0, "all methods": {"on_each_member's_sign": {"agree": 2, "disagree": 0}, "on_each_pair's_order": {"agree": 1, "disagree": 0}}, "DD-PBE0 against HSE06": {"on_each_member's_sign": {"agree": 2, "disagree": 0}, "on_each_pair's_order": {"agree": 1, "disagree": 0}, "mean_difference": 1.0, "mean_absolute_difference_as_percent_of_the_mean_size": 0.4, "mean_absolute_difference_in_changes_between_members_as_percent_of_their_mean_size": 0.0}, "r²SCAN against HSE06": {"on_each_member's_sign": {"agree": 2, "disagree": 0}, "on_each_pair's_order": {"agree": 1, "disagree": 0}, "mean_difference": -16.0, "mean_absolute_difference_as_percent_of_the_mean_size": 6.2, "mean_absolute_difference_in_changes_between_members_as_percent_of_their_mean_size": 19.0}, "PBEsol against HSE06": {"on_each_member's_sign": {"agree": 2, "disagree": 0}, "on_each_pair's_order": {"agree": 1, "disagree": 0}, "mean_difference": 67.5, "mean_absolute_difference_as_percent_of_the_mean_size": 26.2, "mean_absolute_difference_in_changes_between_members_as_percent_of_their_mean_size": 81.0}}}, {"quantity": "the principal hyperfine coupling of ⁶⁷Zn, for the shell and along the axis where it's largest in HSE06, in MHz", "methods_and_checks": ["These are calculated by DFT in VASP, in HSE06, a dielectric-dependent PBE0, r²SCAN and PBEsol, all at HSE06's static structure, with no spin–orbit coupling. Even in the hybrids, a small isotropic part can be off by tens of per cent or more for that reason, as each record's tests on radicals show. Each cell has one k-point. For the same spin density a coupling goes as 1/S. Against measured couplings, HSE06's median error in size was 7% for nuclei other than transition-metal guests' own, which passed our check, and 39% for those, which missed it: d³ and d⁵ ions were too small, and the d⁷ and d⁸ ions of Co, Ni and Cu too large."], "members": [{"member": "Al_Ga, S = 1/2", "HSE06": -22.3, "DD-PBE0": -22.2, "r²SCAN": -22.8, "PBEsol": -18.9}, {"member": "Mg_Zn, S = 1/2", "note": "perhaps not the lowest state", "HSE06": -26.9, "DD-PBE0": -26.8, "r²SCAN": -26.7, "PBEsol": -21.6}], "agreement": {"margin": 1.0, "all methods": {"on_each_member's_sign": {"agree": 2, "disagree": 0}, "on_each_pair's_order": {"agree": 1, "disagree": 0}}, "DD-PBE0 against HSE06": {"on_each_member's_sign": {"agree": 2, "disagree": 0}, "on_each_pair's_order": {"agree": 1, "disagree": 0}, "mean_difference": 0.1, "mean_absolute_difference_as_percent_of_the_mean_size": 0.4, "mean_absolute_difference_in_changes_between_members_as_percent_of_their_mean_size": 0.0}, "r²SCAN against HSE06": {"on_each_member's_sign": {"agree": 2, "disagree": 0}, "on_each_pair's_order": {"agree": 1, "disagree": 0}, "mean_difference": -0.15, "mean_absolute_difference_as_percent_of_the_mean_size": 1.4, "mean_absolute_difference_in_changes_between_members_as_percent_of_their_mean_size": 15.2}, "PBEsol against HSE06": {"on_each_member's_sign": {"agree": 2, "disagree": 0}, "on_each_pair's_order": {"agree": 1, "disagree": 0}, "mean_difference": 4.35, "mean_absolute_difference_as_percent_of_the_mean_size": 17.7, "mean_absolute_difference_in_changes_between_members_as_percent_of_their_mean_size": 41.3}}}]}